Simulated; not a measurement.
{"title": "Ordered monolayers of R–SH (R = ethyl) on bare anatase TiO₂(101)", "method": "Plane-wave PAW DFT in VASP 6.6.1, at 0 K with no vibrations. rev-vdW-DF2 relaxed the structures, and r²SCAN+rVV10, optB88-vdW and BEEF-vdW are single points on those. The three vdW-DFs use VASP's recommended PAW datasets at 500 eV, and r²SCAN+rVV10 harder ones at 600 eV. The single points have real-space projectors, a dipole correction and on a metal a finer mesh of k-points than the relaxations. Smearing is Gaussian, of 0.15 eV on a metal and otherwise 0.03, and energies are extrapolated to none. At each density, rigid molecules with extended chains were packed from random starts, the learned potential PET-MAD-S with D3 relaxed and varied the best of those, and DFT relaxed the lowest few. The free molecule is the lowest of up to four conformers, with its chain extended. A second search on the potential began from the lowest arrangements of the heads and their protons that it had found with ethyl tails.", "known_errors": "This kind of calculation missed our marks against measured monolayers, each of which was compared at its measured density, or else at the one with the lowest energy per molecule. For 33 layers the change of work function was off by 0.5 to 0.6 eV (69 to 87%, by the functional), mostly too negative, which is about as poor as guessing one value. Only 8 of those were measured from a clean face, and there rev-vdW-DF2 was off by 0.4 eV (56%). The tilts of 22 were off by 23° (109%), mostly too large. The thicknesses of 13 were off by 18%, and the densities of 18 by 19%, both mostly too small. The energies are unchecked. A second, harder search of 55 random layers found a packing over 0.1 eV lower for 3 of them, by up to 0.3 eV (16%). It moved their changes of work function, which depend strongly on the packing, by about 0.14 eV (12%) on average, and by up to 1.6 eV. Finer k-points moved 16 layers' energies by at most 0.02 eV (0.3% on average). The layer is a perfect crystal with at most three molecules in its cell, on a flat face. So small a cell can space the heads unevenly, which overstates a layer's crowding. A real layer has disordered chains, domains and pinholes, and may rebuild the face, as thiolates do on Cu, Ag and Au by binding adatoms. The search started from the stated form of the head, with acidic protons free to move, so another form may be lower. No barrier to forming the layer, or to its falling apart, was calculated. The energies leave out the entropy that a gas loses on binding, and any solvent, so they don't by themselves say which density forms. ", "face": {"name": "bare anatase TiO₂(101)", "made": "The slab was cut from the bulk crystal, with 4 corrugated layers, of which the lowest is held. Its back is bare and relaxed. It keeps the lattice constants of r²SCAN+rVV10, and was relaxed again in each layer's own cell."}, "molecule": {"formula": "C₂H₆S", "smiles": "SCC", "R": "ethyl"}, "equation": "R–SH → RS* + H*", "notation": "* marks what is on the face, and a negative energy is downhill from the clean face and the gas. The H* is on one of the face's anions. A tilt is from the face's normal, and the thickness runs from the clean face's highest atom to each molecule's highest, both other than H, and is averaged over the cell's molecules. The change of work function is that of the vacuum level over the face, against that under the slab. It leaves out band bending.", "layers": [{"molecules_per_nm²": 5.17, "area_per_molecule_Å²": 19.3, "molecules_in_the_cell": 2, "k_points": "3×3", "energy_of_the_equation_per_molecule_eV": {"rev-vdW-DF2": -0.85, "r²SCAN+rVV10": -0.97, "optB88-vdW": -0.99, "BEEF-vdW": -0.49}, "energy_per_area_in_rev-vdW-DF2_eV_per_nm²": -4.4, "change_of_work_function_eV": {"rev-vdW-DF2": -1.38, "r²SCAN+rVV10": -1.35, "optB88-vdW": -1.38, "BEEF-vdW": -1.32}, "thickness_Å": 4.1, "each_molecule's_bonds_to_the_face_Å": ["S–Ti 2.72", "S–Ti 2.47"], "packings_relaxed_with_the_potential": 359, "DFT's_other_packings_above_it_eV_per_molecule": [0.03, 0.13], "notes_on_the_results": {"doubts": ["Protons moved as it relaxed. In each cell the molecules have given 1 to the face, where by the equation they give 2. The values are of the relaxed structure."]}}, {"molecules_per_nm²": 3.45, "area_per_molecule_Å²": 29.0, "molecules_in_the_cell": 2, "k_points": "2×3", "energy_of_the_equation_per_molecule_eV": {"rev-vdW-DF2": -0.9, "r²SCAN+rVV10": -0.98, "optB88-vdW": -1.05, "BEEF-vdW": -0.63}, "energy_per_area_in_rev-vdW-DF2_eV_per_nm²": -3.1, "change_of_work_function_eV": {"rev-vdW-DF2": -1.57, "r²SCAN+rVV10": -1.6, "optB88-vdW": -1.57, "BEEF-vdW": -1.54}, "thickness_Å": 3.2, "each_molecule's_bonds_to_the_face_Å": ["S–Ti 2.78", "S–Ti 2.80"], "packings_relaxed_with_the_potential": 336, "DFT's_other_packings_above_it_eV_per_molecule": [0.22, 0.29], "doubts": ["Some of these results are doubtful; see the notes after them."], "notes_on_the_results": {"doubts": ["Protons moved as it relaxed. In each cell the molecules have given none to the face, where by the equation they give 2. The values are of the relaxed structure."]}}, {"molecules_per_nm²": 2.58, "area_per_molecule_Å²": 38.7, "molecules_in_the_cell": 1, "k_points": "3×3", "energy_of_the_equation_per_molecule_eV": {"rev-vdW-DF2": -0.93, "r²SCAN+rVV10": -1.02, "optB88-vdW": -1.08, "BEEF-vdW": -0.68}, "energy_per_area_in_rev-vdW-DF2_eV_per_nm²": -2.4, "change_of_work_function_eV": {"rev-vdW-DF2": -1.32, "r²SCAN+rVV10": -1.35, "optB88-vdW": -1.33, "BEEF-vdW": -1.3}, "thickness_Å": 2.8, "each_molecule's_bonds_to_the_face_Å": ["S–Ti 2.74"], "packings_relaxed_with_the_potential": 154, "DFT's_other_packings_above_it_eV_per_molecule": [0.03, 0.21], "doubts": ["Some of these results are doubtful; see the notes after them."], "notes_on_the_results": {"doubts": ["Protons moved as it relaxed. In each cell the molecules have given none to the face, where by the equation they give 1. The values are of the relaxed structure."]}}], "between_the_densities": {"molecules_per_nm²_with_the_lowest_energy_per_molecule": {"rev-vdW-DF2": 2.58, "r²SCAN+rVV10": 2.58, "optB88-vdW": 2.58, "BEEF-vdW": 2.58}, "one_density_is_within_0.05_eV_of_the_lowest_in_every_method": true, "energy_of_each_added_molecule_eV": {"from 2.58 to 3.45 per nm²": {"rev-vdW-DF2": -0.8, "r²SCAN+rVV10": -0.9, "optB88-vdW": -1.0, "BEEF-vdW": -0.5}, "from 3.45 to 5.17 per nm²": {"rev-vdW-DF2": -0.8, "r²SCAN+rVV10": -1.0, "optB88-vdW": -0.9, "BEEF-vdW": -0.2}}, "note": "An added molecule's energy is a small difference between two layers, which magnifies their errors several times."}, "structure_of_one_layer": {"molecules_per_nm²": 5.17, "cell_Å": [[1.888, 5.124, 0.0], [-7.55, 0.0, 0.0], [0.0, 0.0, 36.0]], "atoms_Å": ["O -3.78 1.53 1.00 held", "Ti -3.78 3.12 1.88 held", "O -5.66 3.63 1.66 held", "O -3.78 5.08 2.40 held", "Ti -3.78 0.34 2.41 held", "O -3.78 2.17 3.38 held", "O -5.66 5.04 4.48", "Ti 0.00 1.65 5.33", "O -5.66 2.07 5.39", "O 0.00 3.57 5.98", "Ti -5.66 3.94 6.06", "O -0.00 0.63 6.89", "O -5.67 3.54 8.02", "Ti 0.01 0.21 8.85", "O -5.65 0.61 8.92", "O 0.00 2.09 9.55", "Ti -5.66 2.49 9.61", "O -5.65 4.29 10.41", "O -5.64 2.07 11.55", "Ti -5.63 3.89 12.41", "O 0.01 4.33 12.49", "O 0.03 0.66 13.12", "Ti -5.64 1.13 13.16", "O -5.65 2.81 13.92", "O -0.00 1.53 1.00 held", "Ti -0.00 3.12 1.88 held", "O -1.89 3.63 1.66 held", "O -0.00 5.08 2.40 held", "Ti -0.00 0.34 2.41 held", "O -0.00 2.17 3.38 held", "O -1.89 5.03 4.48", "Ti -3.77 1.65 5.32", "O -1.89 2.07 5.40", "O -3.77 3.57 5.99", "Ti -1.89 3.93 6.08", "O -3.76 0.63 6.89", "O -1.88 3.54 8.05", "Ti -3.77 0.22 8.81", "O -1.88 0.62 8.94", "O -3.77 2.10 9.52", "Ti -1.89 2.46 9.68", "O -1.86 4.31 10.43", "O -1.93 2.12 11.63", "Ti -1.90 3.95 12.32", "O -3.76 4.28 12.48", "O -3.78 0.65 13.17", "Ti -1.85 0.99 13.26", "O -1.80 2.85 14.02", "S -5.79 0.15 15.69", "C -6.24 1.65 16.65", "C -6.70 1.32 18.06", "H -5.35 2.30 16.64", "H -7.01 2.18 16.07", "H -7.56 0.64 18.04", "H -7.01 2.25 18.57", "H -5.90 0.86 18.65", "S -1.85 0.01 15.53", "C -2.53 1.30 16.64", "C -2.98 0.70 17.97", "H -1.75 2.06 16.80", "H -3.36 1.80 16.12", "H -3.77 -0.06 17.81", "H -3.38 1.49 18.63", "H -2.14 0.22 18.49", "H -7.09 -0.28 15.60", "H -1.36 3.32 14.77"]}, "run_times": ["rev-vdW-DF2 relaxation of a molecule in VASP, with the learned potential PET-MAD-S choosing the steps, 2 runs (9 atoms): 448 to 535 s each on 8 vCPUs (AMD EPYC, Intel Xeon).", "single points of a molecule in VASP, in rev-vdW-DF2, optB88-vdW, BEEF-vdW (9 atoms): 409 s on 8 vCPUs (AMD EPYC).", "single points of a molecule in VASP, in r²SCAN+rVV10 (9 atoms): 461 s on 8 vCPUs (AMD EPYC).", "search over packings with the learned potential PET-MAD-S and D3, 10 runs (66 to 90 atoms): 405 to 994 s each on 32 vCPUs (AMD EPYC, Intel Xeon).", "rev-vdW-DF2 relaxation in VASP, with the learned potential PET-MAD-S choosing the steps, 12 runs (57 to 90 atoms): 404 to 1,212 s each on 32 vCPUs (AMD EPYC, Intel Xeon).", "rev-vdW-DF2 relaxation in VASP, with the learned potential PET-MAD-S choosing the steps, 3 runs (48 atoms): 538 to 788 s each on 16 vCPUs (AMD EPYC).", "single points in VASP, in rev-vdW-DF2, optB88-vdW, BEEF-vdW, 4 runs (57 to 90 atoms): 347 to 763 s each on 32 vCPUs (AMD EPYC).", "single points in VASP, in r²SCAN+rVV10, 5 runs (48 to 90 atoms): 857 to 1,668 s each on 32 vCPUs (AMD EPYC).", "single points in VASP, in rev-vdW-DF2, with spin, 3 runs (57 to 90 atoms): 282 to 573 s each on 32 vCPUs (AMD EPYC).", "single points in VASP, in rev-vdW-DF2, optB88-vdW, BEEF-vdW (48 atoms): 740 s on 16 vCPUs (AMD EPYC).", "search over packings with the learned potential PET-MAD-S and D3, 5 runs (57 atoms): 219 to 446 s each on 16 vCPUs (AMD EPYC, Intel Xeon)."]}